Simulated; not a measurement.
{"series": "Wet etching by F⁻ with NH₄⁺, with 3 further water molecules: Si–GeH₃, with OH or GeH₃ on the centre", "what_changes": "the number of GeH₃ groups on the centre", "about": "These values are gathered from the members' own records, and the series may have further members that aren't given here. A pair of members is compared in the methods that have both. The methods disagree on it if two put it in opposite orders, each by more than any stated margin, and it's otherwise too close to tell if one is within that margin. Signs are counted likewise. A percentage is null where the mean size is within the margin. Agreement between methods doesn't show that they're right.", "quantities": [{"quantity": "the free-energy barrier at 25 °C, in kJ/mol, as the largest rise from the separate reactants, their complex or an intermediate", "methods_and_checks": ["Each cluster is a free molecule, whose name gives the bond that breaks after a dash, or as atoms 1 and 2 of its SMILES, and one step's rate isn't a film's etch rate. The functionals' values are def2-TZVPD single points by PySCF 2.15.1, in SMD water unless another continuum is named, on B3LYP-D4's structures, which a learned potential proposed, and with B3LYP-D4's vibrations. Any CCSD(T) is Psi4 1.11's DLPNO, with MP2's correction to the basis limit and ωB97M-V's solvation. The separate reactants are the cluster alone, and the etchant with its waters, each at 1 mol/L but for water, which is pure. Every method's barrier is along the path whose top is the lowest found by ωB97M-V, though it may start from a minimum beside that path, and every method's highest free energy is on that same path, which needn't be the lowest by the other methods. These calculations missed their check against measurements. ωB97M-V's barriers are 13 kJ/mol (17%) off on average for molecules in water, and order 49 of 53 clearly different pairs rightly, but its differences are about as far off as the measured ones are large. Against films' etch rates it's 27 kJ/mol (30%) off for Si, Ge and their compounds, and 44 (54%) too low for metals' oxides. It orders only 24 of 35 clear pairs of films rightly, and wrongly makes nitride faster than silica in dilute HF, and Ge slower than Si in H₂O₂.", "The etchant's parts start together, and the cost of bringing them together from a dilute bath is left out."], "members": [{"member": "Si(OH)₃–GeH₃", "note": "Associative. Its zero leaves out the coming together of F⁻ and NH₄⁺ from a dilute bath, whose free energy is −6 kJ/mol by ωB97M-V at 1 mol/L, from three waters round each.", "ωB97M-V": 44.1, "PBE0-D3(BJ)": 47.6, "r²SCAN-D4": 44.2, "LC-ωPBE-D3(BJ)": 68.1, "ωB97M-V in C-PCM": 40.1}, {"member": "Si(GeH₃)(OH)₂–GeH₃", "note": "Associative. Its zero leaves out the coming together of F⁻ and NH₄⁺ from a dilute bath, whose free energy is −6 kJ/mol by ωB97M-V at 1 mol/L, from three waters round each.", "ωB97M-V": 47.0, "PBE0-D3(BJ)": 51.6, "r²SCAN-D4": 43.2, "LC-ωPBE-D3(BJ)": 67.1, "ωB97M-V in C-PCM": 36.3}, {"member": "Si(GeH₃)₂(OH)–GeH₃", "note": "Associative. Its zero leaves out the coming together of F⁻ and NH₄⁺ from a dilute bath, whose free energy is −6 kJ/mol by ωB97M-V at 1 mol/L, from three waters round each. Its record lists a doubt.", "ωB97M-V": 57.0, "PBE0-D3(BJ)": 60.5, "r²SCAN-D4": 58.1, "LC-ωPBE-D3(BJ)": 80.4, "ωB97M-V in C-PCM": 51.7}, {"member": "Si(GeH₃)₃–GeH₃", "note": "Associative. Its zero leaves out the coming together of F⁻ and NH₄⁺ from a dilute bath, whose free energy is −6 kJ/mol by ωB97M-V at 1 mol/L, from three waters round each.", "ωB97M-V": 132.5, "PBE0-D3(BJ)": 139.7, "r²SCAN-D4": 125.5, "LC-ωPBE-D3(BJ)": 151.0, "ωB97M-V in C-PCM": 121.4}], "agreement": {"margin": 4.0, "all methods": {"on_each_member's_sign": {"agree": 4, "disagree": 0}, "on_each_pair's_order": {"agree": 5, "disagree": 0, "too_close_to_tell": 1}}, "PBE0-D3(BJ) against ωB97M-V": {"on_each_member's_sign": {"agree": 4, "disagree": 0}, "on_each_pair's_order": {"agree": 5, "disagree": 0, "too_close_to_tell": 1}, "mean_difference": 4.7, "mean_absolute_difference_as_percent_of_the_mean_size": 6.7, "mean_absolute_difference_in_changes_between_members_as_percent_of_their_mean_size": 4.4}, "r²SCAN-D4 against ωB97M-V": {"on_each_member's_sign": {"agree": 4, "disagree": 0}, "on_each_pair's_order": {"agree": 5, "disagree": 0, "too_close_to_tell": 1}, "mean_difference": -2.4, "mean_absolute_difference_as_percent_of_the_mean_size": 4.3, "mean_absolute_difference_in_changes_between_members_as_percent_of_their_mean_size": 10.2}, "LC-ωPBE-D3(BJ) against ωB97M-V": {"on_each_member's_sign": {"agree": 4, "disagree": 0}, "on_each_pair's_order": {"agree": 5, "disagree": 0, "too_close_to_tell": 1}, "mean_difference": 21.5, "mean_absolute_difference_as_percent_of_the_mean_size": 30.6, "mean_absolute_difference_in_changes_between_members_as_percent_of_their_mean_size": 7.2}, "ωB97M-V in C-PCM against ωB97M-V": {"on_each_member's_sign": {"agree": 4, "disagree": 0}, "on_each_pair's_order": {"agree": 5, "disagree": 0, "too_close_to_tell": 1}, "mean_difference": -7.77, "mean_absolute_difference_as_percent_of_the_mean_size": 11.1, "mean_absolute_difference_in_changes_between_members_as_percent_of_their_mean_size": 9.7}}}, {"quantity": "the path's highest free energy above the separate reactants at 25 °C, in kJ/mol", "methods_and_checks": ["Each cluster is a free molecule, whose name gives the bond that breaks after a dash, or as atoms 1 and 2 of its SMILES, and one step's rate isn't a film's etch rate. The functionals' values are def2-TZVPD single points by PySCF 2.15.1, in SMD water unless another continuum is named, on B3LYP-D4's structures, which a learned potential proposed, and with B3LYP-D4's vibrations. Any CCSD(T) is Psi4 1.11's DLPNO, with MP2's correction to the basis limit and ωB97M-V's solvation. The separate reactants are the cluster alone, and the etchant with its waters, each at 1 mol/L but for water, which is pure. Every method's barrier is along the path whose top is the lowest found by ωB97M-V, though it may start from a minimum beside that path, and every method's highest free energy is on that same path, which needn't be the lowest by the other methods. These calculations missed their check against measurements. ωB97M-V's barriers are 13 kJ/mol (17%) off on average for molecules in water, and order 49 of 53 clearly different pairs rightly, but its differences are about as far off as the measured ones are large. Against films' etch rates it's 27 kJ/mol (30%) off for Si, Ge and their compounds, and 44 (54%) too low for metals' oxides. It orders only 24 of 35 clear pairs of films rightly, and wrongly makes nitride faster than silica in dilute HF, and Ge slower than Si in H₂O₂.", "The etchant's parts start together, and the cost of bringing them together from a dilute bath is left out."], "members": [{"member": "Si(OH)₃–GeH₃", "ωB97M-V": 44.1, "PBE0-D3(BJ)": 47.6, "r²SCAN-D4": 44.2, "LC-ωPBE-D3(BJ)": 68.1, "ωB97M-V in C-PCM": 40.1}, {"member": "Si(GeH₃)(OH)₂–GeH₃", "ωB97M-V": 47.0, "PBE0-D3(BJ)": 51.6, "r²SCAN-D4": 43.2, "LC-ωPBE-D3(BJ)": 67.1, "ωB97M-V in C-PCM": 36.3}, {"member": "Si(GeH₃)₂(OH)–GeH₃", "ωB97M-V": 57.0, "PBE0-D3(BJ)": 60.5, "r²SCAN-D4": 58.1, "LC-ωPBE-D3(BJ)": 80.4, "ωB97M-V in C-PCM": 51.7}, {"member": "Si(GeH₃)₃–GeH₃", "ωB97M-V": 132.5, "PBE0-D3(BJ)": 139.7, "r²SCAN-D4": 125.5, "LC-ωPBE-D3(BJ)": 151.0, "ωB97M-V in C-PCM": 121.4}], "agreement": {"margin": 4.0, "all methods": {"on_each_member's_sign": {"agree": 4, "disagree": 0}, "on_each_pair's_order": {"agree": 5, "disagree": 0, "too_close_to_tell": 1}}, "PBE0-D3(BJ) against ωB97M-V": {"on_each_member's_sign": {"agree": 4, "disagree": 0}, "on_each_pair's_order": {"agree": 5, "disagree": 0, "too_close_to_tell": 1}, "mean_difference": 4.7, "mean_absolute_difference_as_percent_of_the_mean_size": 6.7, "mean_absolute_difference_in_changes_between_members_as_percent_of_their_mean_size": 4.4}, "r²SCAN-D4 against ωB97M-V": {"on_each_member's_sign": {"agree": 4, "disagree": 0}, "on_each_pair's_order": {"agree": 5, "disagree": 0, "too_close_to_tell": 1}, "mean_difference": -2.4, "mean_absolute_difference_as_percent_of_the_mean_size": 4.3, "mean_absolute_difference_in_changes_between_members_as_percent_of_their_mean_size": 10.2}, "LC-ωPBE-D3(BJ) against ωB97M-V": {"on_each_member's_sign": {"agree": 4, "disagree": 0}, "on_each_pair's_order": {"agree": 5, "disagree": 0, "too_close_to_tell": 1}, "mean_difference": 21.5, "mean_absolute_difference_as_percent_of_the_mean_size": 30.6, "mean_absolute_difference_in_changes_between_members_as_percent_of_their_mean_size": 7.2}, "ωB97M-V in C-PCM against ωB97M-V": {"on_each_member's_sign": {"agree": 4, "disagree": 0}, "on_each_pair's_order": {"agree": 5, "disagree": 0, "too_close_to_tell": 1}, "mean_difference": -7.77, "mean_absolute_difference_as_percent_of_the_mean_size": 11.1, "mean_absolute_difference_in_changes_between_members_as_percent_of_their_mean_size": 9.7}}}]}